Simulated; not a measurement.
{"series": "Thermal ALD on β-Mo₂N(001) from MoI4", "what_changes": "the co-reactant", "about": "These values are gathered from the members' own records, and the series may have further members that aren't given here. A pair of members is compared in the methods that have both. The methods disagree on it if two put it in opposite orders, each by more than any stated margin, and it's otherwise too close to tell if one is within that margin. Signs are counted likewise. A percentage is null where the mean size is within the margin. Agreement between methods doesn't show that they're right.", "quantities": [{"quantity": "the width of the film's window of self-limited growth up to 400 °C, in K (25 for each temperature in it)", "methods_and_checks": ["Our own mean-field simulations of thermal ALD on one face of the film, every 25 °C from 50 to 650 °C, with rate constants from plane-wave DFT: rev-vdW-DF2's structures and vibrations, and each functional's single points. Doses are 10 Pa of the precursor for 2 s and 100 Pa of each co-reactant for 10 s. optB88-vdW is close kin to rev-vdW-DF2, and RPBE has no dispersion, which can give a molecule a false barrier to landing. The model has only the film's own surface and buries free carbon only where a quantity says so, so it can miss the decomposition that ends a real window. It assumes that by-products never return, so that an uphill cycle can run, that a dose of Si or B limits itself, and that just one layer of a compound film can react in a cycle, and mixes freely. It also assumes that H and a co-reactant's own species don't crowd the precursor's, though in DFT's layers they do. Many windows rest on that, so a note gives rev-vdW-DF2's value with shared crowding where it differs. Each cycle has its own list of steps, whose choice can change a carbon-bearing precursor's growth hundreds of times, and decide whether there is any. A full layer can jam, since a step's products need their whole size in it, which can give a false lack of growth. Growth can be very sensitive to those sizes: making one residue 7% smaller cut one cycle's a hundredfold, and giving fragments that differ only in H their own sizes, in place of one, moved some onsets by over 200 K, in several functionals alike. Growth counts as the film's where it's near its composition, the precursor doesn't go on depositing with its residues, and no one foreign solid stays favoured, with over one atom a nm² of its foreign elements on the face, through all the doses (in unlimited growth, the precursor's) of the last cycle, or of most of the last ones where they swing. One usually is after some dose, so a real film may be impure. Growth doesn't count as self-limited where a longer dose of the precursor, or of a co-reactant with Al or Zn, was found to raise the deposit steeply, to several layers. All four functionals put every checked deposition from a halide, a carbonyl or RuO4 too far uphill, by about half of its enthalpy's mean size, so a lack of growth, or etching, may be false even where they agree. This model missed our pass mark against published processes (70% of each outcome right, and temperatures within 50 K, better than guessing their median and 75% in order). So did an earlier version, whose cases guided its changes. It ran at its own doses, on flat faces, and is fitted to no case, but wasn't built blind to any. Growth counted, self-limited or not, at any temperature that the paper tried, unless one foreign solid stayed favoured. The figures are rev-vdW-DF2's. Its new cases are too few for a pass. Of 6 processes that grew the metal, it grew it in 3, but all of those are just old cases with one more dose. In 6 that grew an oxide or a nitride, it grew no metal, but nothing else either. For 7 precursors, its temperatures of decomposition were a mean 219 K from the published ones (42% of the absolute temperature; +162 K with its sign), or 120 K (23%; +40 K) if their carbon can become graphite, against 85 K for guessing their median. Many of the published ones are only upper bounds, and one is disputed. On the old cases, which are no test of the changes, it grew the metal in 19 of the 24 that did (RPBE in 4, and rev-vdW-DF2 in 2 if every adsorbate crowds every other), and wrongly in 3 of the 11 that didn't. It was off by 78 K (16%; +58 K) in 18 lowest reported temperatures of growth, against 47 K for guessing, and by 267 K (50%; +255 K) in 8 of decomposition, or 126 K (24%; +37 K) with graphite, against 86 K. Temperatures outside 50 to 650 °C count as those ends, and without graphite 9 of the 15 precursors didn't decompose below 650 °C. Most of the processes that grew the metal burn the ligands of Ru, Rh or Ir, and none confirms the model's growth from a chloride, or of a silicide or an aluminide. The model also missed our pass mark on published processes for Co, Cu, Ni, Pt, W and four nitrides, with no silicide or aluminide among them. They were listed beforehand, but the model was then changed after runs on closely related cycles, and a few weren't calculated. In rev-vdW-DF2 it grew the metal in 13 of 15 that did (7 if every adsorbate crowds every other, and 4 in RPBE), though two of those were only a Cu precursor's own decomposition. The count stayed at 13 until more of nitrogen's steps were added, which made it 14, but that came after these results had been seen, so the gain is no test. It grew the metal in just 2 of 12 more that had been set aside as poorer tests. It grew a conducting nitride in 2 of 10 that did, and only from 450 °C. Of 28 that gave an oxide, another nitride or nothing, it wrongly grew the conductor in 11 (4 with that crowding), and nothing in 14. With O₂ or O₃ as the only co-reactant, all 12 processes of Co, Cu, Ni and W really gave oxides, but it gave the metal in 7. It was off by a mean 122 K (23% of the absolute temperature; +89 K with its sign) in 11 lowest reported temperatures of growth, most of all on the nitrides, against 79 K for guessing their median. In 11 temperatures of decomposition, many only bounds and none on Cu or Ni, it was off by 264 K (51%; +264 K), or 135 K (26%; +84 K) with graphite, against 66 K. Those figures count as 650 °C the 2 that didn't grow below that, and the 7 that didn't decompose (1 with graphite)."], "members": [{"member": "(CH3)2NNH2", "note": "On a nitride the model has only some of the states through which a real cycle may run, and the metal has to lose its halogens and organic ligands before it joins the film. That can decide the outcome, so a lack of growth may be false. In rev-vdW-DF2 a deposit of another composition grows at 425 to 650 °C, which doesn't count as the film. At 425 °C the solids gain 0.31 N for each Mo. Any metal from the precursor by itself grows at this compound face's rates, though it would soon cover the face, so such growth may be false. MoI3 leaves as fast as its vapour pressure in the model allows at 400 to 500 °C in rev-vdW-DF2; 425 to 550 °C in r²SCAN+rVV10; 425 to 525 °C in optB88-vdW. That rate is an upper bound, and the pressure can be several powers of ten off, so any etching, onset or end of growth there is unsure. In rev-vdW-DF2 MoI4's dose is over 10,000 times its vapour pressure at 50 to 75 °C, so it would probably just condense there. The model doesn't let it, so any growth there may be false. Near or below the simulated amounts of C*, DFT's layers rebuild the face or react, so their saturation is unsure, and a real face may go on reacting.", "rev-vdW-DF2": 0.0, "r²SCAN+rVV10": 0.0, "optB88-vdW": 0.0, "RPBE": 0.0}, {"member": "(CH3)3CNH2", "note": "On a nitride the model has only some of the states through which a real cycle may run, and the metal has to lose its halogens and organic ligands before it joins the film. That can decide the outcome, so a lack of growth may be false. In rev-vdW-DF2 a deposit of another composition grows at 275 to 650 °C, which doesn't count as the film. At 275 °C the solids gain 0 N for each Mo. Any metal from the precursor by itself grows at this compound face's rates, though it would soon cover the face, so such growth may be false. MoI3 leaves as fast as its vapour pressure in the model allows at 400 to 450 °C in rev-vdW-DF2; 425 to 575 °C in r²SCAN+rVV10; 425 to 500 °C in optB88-vdW. That rate is an upper bound, and the pressure can be several powers of ten off, so any etching, onset or end of growth there is unsure. In rev-vdW-DF2 MoI4's dose is over 10,000 times its vapour pressure at 50 to 75 °C, so it would probably just condense there. The model doesn't let it, so any growth there may be false.", "rev-vdW-DF2": 0.0, "r²SCAN+rVV10": 0.0, "optB88-vdW": 0.0, "RPBE": 0.0}, {"member": "H2 and then NH3", "note": "On a nitride the model has only some of the states through which a real cycle may run, and the metal has to lose its halogens and organic ligands before it joins the film. That can decide the outcome, so a lack of growth may be false. In rev-vdW-DF2 a deposit of another composition grows at 250 to 650 °C, which doesn't count as the film. At 250 °C the solids gain 1.0 N for each Mo. Any metal from the precursor by itself grows at this compound face's rates, though it would soon cover the face, so such growth may be false. MoI3 leaves as fast as its vapour pressure in the model allows at 400 to 450 °C in rev-vdW-DF2; 425 to 550 °C in r²SCAN+rVV10; 425 to 475 °C in optB88-vdW. That rate is an upper bound, and the pressure can be several powers of ten off, so any etching, onset or end of growth there is unsure. In rev-vdW-DF2 MoI4's dose is over 10,000 times its vapour pressure at 50 to 75 °C, so it would probably just condense there. The model doesn't let it, so any growth there may be false. In rev-vdW-DF2 at 350 to 400 °C a dose converts or removes nearly all of the main solid in the one layer within reach, so with a deeper reach it might go on. Near or below the simulated amounts of N*, DFT's layers rebuild the face or react, so their saturation is unsure, and a real face may go on reacting.", "rev-vdW-DF2": 0.0, "r²SCAN+rVV10": 0.0, "optB88-vdW": 0.0, "RPBE": 0.0}, {"member": "N2H4", "note": "On a nitride the model has only some of the states through which a real cycle may run, and the metal has to lose its halogens and organic ligands before it joins the film. That can decide the outcome, so a lack of growth may be false. In rev-vdW-DF2 a deposit of another composition grows at 250 to 650 °C, which doesn't count as the film. At 250 °C the solids gain 1.0 N for each Mo. Any metal from the precursor by itself grows at this compound face's rates, though it would soon cover the face, so such growth may be false. MoI3 leaves as fast as its vapour pressure in the model allows at 400 to 450 °C in rev-vdW-DF2; 425 to 550 °C in r²SCAN+rVV10; 425 to 475 °C in optB88-vdW. That rate is an upper bound, and the pressure can be several powers of ten off, so any etching, onset or end of growth there is unsure. In rev-vdW-DF2 MoI4's dose is over 10,000 times its vapour pressure at 50 to 75 °C, so it would probably just condense there. The model doesn't let it, so any growth there may be false. In rev-vdW-DF2 at 375 to 400 °C a dose converts or removes nearly all of the main solid in the one layer within reach, so with a deeper reach it might go on. Near or below the simulated amounts of N*, DFT's layers rebuild the face or react, so their saturation is unsure, and a real face may go on reacting.", "rev-vdW-DF2": 0.0, "r²SCAN+rVV10": 0.0, "optB88-vdW": 0.0, "RPBE": 0.0}, {"member": "NH3", "note": "On a nitride the model has only some of the states through which a real cycle may run, and the metal has to lose its halogens and organic ligands before it joins the film. That can decide the outcome, so a lack of growth may be false. In rev-vdW-DF2 a deposit of another composition grows at 250 to 650 °C, which doesn't count as the film. At 250 °C the solids gain 1.0 N for each Mo. Any metal from the precursor by itself grows at this compound face's rates, though it would soon cover the face, so such growth may be false. MoI3 leaves as fast as its vapour pressure in the model allows at 400 to 450 °C in rev-vdW-DF2; 425 to 550 °C in r²SCAN+rVV10; 425 to 475 °C in optB88-vdW. That rate is an upper bound, and the pressure can be several powers of ten off, so any etching, onset or end of growth there is unsure. In rev-vdW-DF2 MoI4's dose is over 10,000 times its vapour pressure at 50 to 75 °C, so it would probably just condense there. The model doesn't let it, so any growth there may be false. In rev-vdW-DF2 at 350 to 400 °C a dose converts or removes nearly all of the main solid in the one layer within reach, so with a deeper reach it might go on. Near or below the simulated amounts of N*, DFT's layers rebuild the face or react, so their saturation is unsure, and a real face may go on reacting.", "rev-vdW-DF2": 0.0, "r²SCAN+rVV10": 0.0, "optB88-vdW": 0.0, "RPBE": 0.0}, {"member": "NH3 and then H2", "note": "On a nitride the model has only some of the states through which a real cycle may run, and the metal has to lose its halogens and organic ligands before it joins the film. That can decide the outcome, so a lack of growth may be false. In rev-vdW-DF2 a deposit of another composition grows at 250 to 650 °C, which doesn't count as the film. At 250 °C the solids gain 1.0 N for each Mo. Any metal from the precursor by itself grows at this compound face's rates, though it would soon cover the face, so such growth may be false. MoI3 leaves as fast as its vapour pressure in the model allows at 400 to 450 °C in rev-vdW-DF2; 425 to 550 °C in r²SCAN+rVV10; 425 to 475 °C in optB88-vdW. That rate is an upper bound, and the pressure can be several powers of ten off, so any etching, onset or end of growth there is unsure. In rev-vdW-DF2 MoI4's dose is over 10,000 times its vapour pressure at 50 to 75 °C, so it would probably just condense there. The model doesn't let it, so any growth there may be false. In rev-vdW-DF2 at 350 to 400 °C a dose converts or removes nearly all of the main solid in the one layer within reach, so with a deeper reach it might go on. Near or below the simulated amounts of N*, DFT's layers rebuild the face or react, so their saturation is unsure, and a real face may go on reacting.", "rev-vdW-DF2": 0.0, "r²SCAN+rVV10": 0.0, "optB88-vdW": 0.0, "RPBE": 0.0}], "agreement": {"margin": 25.0, "all methods but RPBE": {"on_each_member's_sign": {"agree": 0, "disagree": 0, "too_close_to_tell": 6}, "on_each_pair's_order": {"agree": 0, "disagree": 0, "too_close_to_tell": 15}}, "all methods": {"on_each_member's_sign": {"agree": 0, "disagree": 0, "too_close_to_tell": 6}, "on_each_pair's_order": {"agree": 0, "disagree": 0, "too_close_to_tell": 15}}, "r²SCAN+rVV10 against rev-vdW-DF2": {"on_each_member's_sign": {"agree": 0, "disagree": 0, "too_close_to_tell": 6}, "on_each_pair's_order": {"agree": 0, "disagree": 0, "too_close_to_tell": 15}, "mean_difference": 0.0, "mean_absolute_difference_as_percent_of_the_mean_size": null, "mean_absolute_difference_in_changes_between_members_as_percent_of_their_mean_size": null}, "optB88-vdW against rev-vdW-DF2": {"on_each_member's_sign": {"agree": 0, "disagree": 0, "too_close_to_tell": 6}, "on_each_pair's_order": {"agree": 0, "disagree": 0, "too_close_to_tell": 15}, "mean_difference": 0.0, "mean_absolute_difference_as_percent_of_the_mean_size": null, "mean_absolute_difference_in_changes_between_members_as_percent_of_their_mean_size": null}, "RPBE against rev-vdW-DF2": {"on_each_member's_sign": {"agree": 0, "disagree": 0, "too_close_to_tell": 6}, "on_each_pair's_order": {"agree": 0, "disagree": 0, "too_close_to_tell": 15}, "mean_difference": 0.0, "mean_absolute_difference_as_percent_of_the_mean_size": null, "mean_absolute_difference_in_changes_between_members_as_percent_of_their_mean_size": null}}}]}